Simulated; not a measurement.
{"material": "P6₃/mmc LiNbO₂(0001) on R-3c AlF₃(10-11)", "family": "junctions of semiconductors and insulators", "design": {"substrate": "AlF3", "film": "LiNbO2", "fit": 1}, "method": "One abrupt interface between two stoichiometric slabs in vacuum, at 0 K, with the film strained to the substrate. Indices are on the axes of each space group's standard setting. Each crystal was relaxed beforehand in r²SCAN+rVV10 in VASP. The learned potential PET-MAD ranked its faces and endings, and with D3 chose the arrangement, and but for magnetic metals and some other magnets set the film's thinning and inner displacements and each slab's far face, which DFT holds as they are. r²SCAN+rVV10 in our DFT code (PAW, 480 eV, dipole correction) relaxed up to 6 Å on each side of the interface, and the same atoms of each slab alone, for up to three pairs of endings. The values are those of the pair with the highest work of separation less the cost of its two cuts, which is the potential's less what the bare slabs gain in DFT. Band edges are those of the unstrained bulk crystals in HSE06, plus any spin–orbit shift from r²SCAN in VASP, lined up by the atoms' potentials in each slab's middle, and followed to the interface along any field there.", "check_against_measurements": {"summary": "The valence offsets were compared with published measurements on 103 pairs, whatever face was measured, and the conduction offsets on 40, many of them derived from measured gaps. They were 0.91 and 0.93 eV off (root mean square). Half of the valence offsets were within 0.38 eV, but 19 missed by over 1 eV, and the worst by 3.9 eV. Sorted afterwards, those with a face that is said to be made neutral by a partly filled plane, or with a warning of a field, did no better than predicting no change, and those with a gap of over 6 eV were about 1.2 eV off. The work and the dipole are unchecked. About a fifth of the library was added after this comparison: most of its magnets, ordered alloys and semimetals, every crystal of over 24 atoms, and those with Pr, Nd or a noble gas.", "properties": {"valence offset": {"bar": "missed, with a mean error in a change of 0.92 eV, against a bar of 0.35 and 1.76 for predicting no change", "least_change_taken_as_resolved": "0.95 eV"}, "conduction offset": {"bar": "missed, with a mean error in a change of 0.70 eV, against a bar of 0.35 and 1.42 for predicting no change", "least_change_taken_as_resolved": "0.95 eV"}}}, "known_limit": "Our DFT code often warns that a k-mesh, which is shifted off Γ, lacks the crystal's symmetry. For 107 bulk crystals with that warning, the HSE06 gaps were within 0.1 eV of VASP's. Its effect on the slabs is untested.", "warnings": ["Nothing tests how far the two crystals would react in time, or whether this interface could be grown. Other faces, endings or oxygen contents can give very different values."], "caution": "Some of these results are doubtful; see the notes after them.", "substrate": {"formula": "AlF3", "space_group": "R-3c", "lattice_lengths_A": [4.795, 4.795, 12.48], "face": "(10-11)", "cells_in_the_ending": 2, "outer_planes_before_relaxing": "F, F₂ at 0.4 Å, Al₂ at 1.0 Å, F₂ at 1.6 Å", "on_the_relaxed_bare_face": "each element's outermost atom lies at a depth of 0.0 Å for F and 1.5 Å for Al", "hse06_gap_eV": 10.75, "r2scan_rvv10_gap_without_spin_orbit_coupling_eV": 9.22, "spin_orbit_coupling_included": false, "bare_ionisation_energy_eV": 14.04, "bare_electron_affinity_eV": 3.29}, "film": {"formula": "LiNbO2", "space_group": "P6_3/mmc", "lattice_lengths_A": [2.896, 2.896, 10.366], "face": "(0001)", "cells_in_the_ending": 2, "outer_planes_before_relaxing": "Li, O₂ at 1.3 Å, Nb₂ at 2.6 Å", "on_the_relaxed_bare_face": "each element's outermost atom lies at a depth of 0.0 Å for Li, 0.9 Å for O and 2.2 Å for Nb", "note": "The lattice lengths are the unstrained crystal's, and the bare levels the strained film's.", "hse06_gap_eV": 2.36, "r2scan_rvv10_gap_without_spin_orbit_coupling_eV": 1.85, "spin_orbit_coupling_included": true, "bare_ionisation_energy_eV": 1.61, "bare_electron_affinity_eV": -0.75}, "fit": "6 cells of LiNbO₂(0001) on 2 of AlF₃(10-11), with [01-10] along [01-1-1], in 42.0 Å² and 176 atoms; the film is strained by +0.9% and −4.4% in the plane and +0.8% along its normal", "values": {"valence_offset_eV": 9.36, "conduction_offset_eV": 0.98, "work_of_separation_J_per_m2": 0.49, "shortest_distance_across_A": 1.91, "interface_dipole_eV": -3.06, "alignment": "staggered (type II), with the lower conduction edge in AlF₃ and the higher valence edge in LiNbO₂"}, "standard_errors": {}, "definitions": {"valence_offset_eV": "The film's valence edge less the substrate's.", "conduction_offset_eV": "The film's conduction edge less the substrate's.", "work_of_separation_J_per_m2": "The energy to part the interface into two relaxed slabs, with the film still strained.", "shortest_distance_across_A": "The shortest distance between an atom of the substrate and one of the film.", "interface_dipole_eV": "How far joining raises the film's levels against the substrate's, from where a common vacuum level puts them."}, "search": ["the learned potential PET-MAD, with D3's dispersion, relaxed 32 placings, and has a work of separation of 1.20 J/m² for this one", "AlF₃(10-11) is made neutral by a partly filled outer plane, and ends, before relaxing and in 2 cells of its face, in F, F₂ at 0.4 Å, Al₂ at 1.0 Å, F₂ at 1.6 Å", "LiNbO₂(0001) is made neutral by a partly filled outer plane, and ends, before relaxing and in 2 cells of its face, in Li, O₂ at 1.3 Å, Nb₂ at 2.6 Å"], "other_endings": [], "bonding": "shortest distance across 1.91 Å (Li–F, the film's atom first); contacts within 1.17 times their covalent radii and 0.7 Å of both atoms' shortest: Li–F 7.1 per nm² at 1.91–2.13 Å", "structure": {"cell_A": [[-2.398, 4.384, 0.0], [-7.193, -4.384, 0.0], [0.0, 0.0, 56.0]], "symbols": "F F F Al Al F F F F F F Al Al F F F F F F Al Al F F F F F F Al Al F F F F F F Al Al F F F F F F Al Al F F F F F F Al Al F F F F F F Al Al F F F F F F Al Al F F F F F F Al Al F F F Li O O Nb Nb O O Li Li O O Nb Nb O O Li Li O O Nb Nb O O Li Li O O Nb Nb O O Li Li O O Nb Nb O O Li Li O O Nb Nb O O Li Li O O Nb Nb O O Li Li O O Nb Nb O O Li Li O O Nb Nb O O Li Li O O Nb Nb O O Li Li O O Nb Nb O O Li Li O O Nb Nb O O Li", "substrate_atoms": 80, "positions_from_the_learned_potential_A": [[-0.26, 0.2, 6.93], [-2.26, 1.26, 8.21], [-4.74, 0.97, 7.02], [-0.45, 0.78, 8.45], [-4.09, 0.77, 8.5], [-8.36, 0.07, 9.03], [-3.38, -0.69, 9.06], [-7.07, -2.06, 9.03], [-4.14, 2.03, 9.66], [-1.02, -0.01, 9.93], [-5.74, 0.1, 9.47], [-2.39, -0.95, 10.57], [-7.22, -0.69, 10.2], [-3.78, -1.84, 11.08], [-8.62, -1.73, 10.98], [-7.65, 0.57, 11.39], [-2.92, 0.54, 11.42], [-6.19, -1.5, 11.54], [-3.84, 2.89, 11.93], [-4.83, -2.39, 12.39], [-2.37, 1.99, 12.39], [-5.75, 1.09, 12.99], [-0.96, 1.09, 12.99], [-4.31, -0.97, 13.38], [-1.91, 3.41, 13.38], [-5.75, -3.03, 13.78], [-3.35, 1.35, 13.78], [-7.19, -3.93, 14.37], [-4.8, 0.45, 14.37], [-1.44, -0.45, 14.96], [-6.24, -0.45, 14.96], [-5.28, 1.87, 15.35], [-7.68, -2.51, 15.35], [-3.84, -0.19, 15.75], [-8.63, -0.19, 15.75], [-2.4, -1.09, 16.34], [-7.19, -1.09, 16.34], [-3.35, 2.4, 16.93], [-5.75, -1.99, 16.93], [-1.91, 0.34, 17.32], [-6.71, 0.34, 17.32], [-3.35, -1.72, 17.72], [-8.15, -1.72, 17.72], [-4.8, -2.62, 18.31], [-2.4, 1.76, 18.31], [-6.24, -3.52, 18.9], [-3.84, 0.86, 18.9], [-2.88, 3.19, 19.29], [-5.28, -1.2, 19.29], [-1.44, 1.13, 19.69], [-6.24, 1.13, 19.69], [-7.19, -4.16, 20.28], [-4.8, 0.23, 20.28], [-8.15, -0.68, 20.87], [-3.35, -0.68, 20.87], [-6.71, -2.74, 21.26], [-4.31, 1.65, 21.26], [-0.96, -0.38, 21.73], [-5.73, -0.4, 21.73], [-2.41, -1.3, 22.21], [-7.19, -1.33, 22.19], [-3.86, -2.25, 22.82], [-1.47, 2.18, 22.8], [-7.76, 0.05, 23.21], [-2.95, 0.11, 23.32], [-6.25, -1.96, 23.68], [-3.89, 2.46, 23.69], [-7.23, 1.44, 24.12], [-2.4, 1.62, 24.17], [-5.74, 0.46, 24.71], [-0.95, 0.72, 24.74], [-4.1, -1.65, 25.21], [-1.94, 3.0, 25.27], [-8.04, 0.78, 25.6], [-3.3, 0.97, 25.7], [-7.26, -4.25, 26.12], [-4.59, -0.13, 25.81], [-1.27, -0.69, 27.02], [-5.07, -0.47, 27.35], [-7.3, -2.92, 27.23], [-6.27, 0.42, 49.07], [-7.9, 0.44, 48.22], [-5.52, -0.98, 48.15], [-7.12, -3.91, 46.89], [-7.11, -1.01, 46.82], [-7.92, 0.48, 45.53], [-5.5, -1.01, 45.5], [-6.32, 0.47, 44.26], [-6.31, -2.47, 44.26], [-7.13, -3.92, 42.98], [-7.13, -1.0, 42.98], [-7.92, 0.46, 41.65], [-5.52, -1.0, 41.65], [-7.13, -3.92, 40.31], [-7.13, -1.0, 40.31], [-6.32, 0.46, 39.04], [-6.32, -2.46, 39.04], [-7.92, 0.46, 37.76], [-5.52, -1.0, 37.76], [-7.13, -3.92, 36.43], [-7.13, -1.0, 36.43], [-7.91, 0.46, 35.09], [-5.52, -1.0, 35.09], [-6.34, 0.48, 33.8], [-6.33, -2.46, 33.81], [-7.13, -3.93, 32.54], [-7.15, -0.98, 32.57], [-7.92, 0.46, 31.19], [-5.54, -0.99, 31.26], [-7.15, -3.89, 29.9], [-7.13, -1.02, 29.95], [-6.43, -2.38, 28.81], [-8.66, -1.04, 49.07], [-3.11, 3.36, 48.22], [-7.91, -2.44, 48.15], [-2.33, -0.99, 46.89], [-2.32, 1.92, 46.82], [-3.12, 3.4, 45.53], [-7.9, -2.47, 45.5], [-8.72, -0.99, 44.26], [-1.51, 0.46, 44.26], [-2.34, -1.0, 42.98], [-2.34, 1.92, 42.98], [-3.12, 3.38, 41.65], [-7.92, -2.46, 41.65], [-2.34, -1.0, 40.31], [-2.34, 1.92, 40.31], [-8.72, -1.0, 39.04], [-1.53, 0.46, 39.04], [-3.12, 3.39, 37.76], [-7.92, -2.46, 37.76], [-2.33, -1.0, 36.43], [-2.33, 1.92, 36.43], [-3.12, 3.39, 35.09], [-7.91, -2.46, 35.09], [-8.74, -0.98, 33.8], [-1.53, 0.46, 33.8], [-2.33, -1.01, 32.54], [-2.35, 1.94, 32.57], [-3.13, 3.37, 31.19], [-7.93, -2.45, 31.24], [-2.37, -0.96, 29.88], [-2.33, 1.88, 29.94], [-1.46, 0.38, 28.74], [-3.87, 1.89, 49.07], [-5.5, 1.9, 48.22], [-3.12, 0.48, 48.15], [-4.73, -2.45, 46.89], [-4.72, 0.46, 46.82], [-5.52, 1.94, 45.53], [-3.1, 0.45, 45.5], [-3.92, 1.93, 44.26], [-3.91, -1.0, 44.26], [-4.73, -2.46, 42.98], [-4.73, 0.46, 42.98], [-5.52, 1.92, 41.65], [-3.12, 0.46, 41.65], [-4.73, -2.46, 40.31], [-4.73, 0.46, 40.31], [-3.93, 1.92, 39.04], [-3.93, -1.0, 39.04], [-5.52, 1.92, 37.76], [-3.12, 0.46, 37.76], [-4.73, -2.46, 36.43], [-4.73, 0.46, 36.43], [-5.52, 1.93, 35.09], [-3.12, 0.46, 35.09], [-3.94, 1.94, 33.8], [-3.93, -1.0, 33.81], [-4.73, -2.47, 32.55], [-4.75, 0.48, 32.57], [-5.53, 1.92, 31.19], [-3.13, 0.47, 31.24], [-4.77, -2.42, 29.88], [-4.74, 0.45, 29.97], [-4.03, -0.94, 28.92]], "relaxed_positions_A": [[-0.26, 0.2, 6.93], [-2.26, 1.26, 8.21], [-4.74, 0.97, 7.02], [-0.45, 0.78, 8.45], [-4.09, 0.77, 8.5], [-8.36, 0.07, 9.03], [-3.38, -0.69, 9.06], [-7.07, -2.06, 9.03], [-4.14, 2.03, 9.66], [-1.02, -0.01, 9.93], [-5.74, 0.1, 9.47], [-2.39, -0.95, 10.57], [-7.22, -0.69, 10.2], [-3.78, -1.84, 11.08], [-8.62, -1.73, 10.98], [-7.65, 0.57, 11.39], [-2.92, 0.54, 11.42], [-6.19, -1.5, 11.54], [-3.84, 2.89, 11.93], [-4.83, -2.39, 12.39], [-2.37, 1.99, 12.39], [-5.75, 1.09, 12.99], [-0.96, 1.09, 12.99], [-4.31, -0.97, 13.38], [-1.91, 3.41, 13.38], [-5.75, -3.03, 13.78], [-3.35, 1.35, 13.78], [-7.19, -3.93, 14.37], [-4.8, 0.45, 14.37], [-1.44, -0.45, 14.96], [-6.24, -0.45, 14.96], [-5.28, 1.87, 15.35], [-7.68, -2.51, 15.35], [-3.84, -0.19, 15.75], [-8.63, -0.19, 15.75], [-2.4, -1.09, 16.34], [-7.19, -1.09, 16.34], [-3.35, 2.4, 16.93], [-5.75, -1.99, 16.93], [-1.91, 0.34, 17.32], [-6.71, 0.34, 17.32], [-3.35, -1.72, 17.72], [-8.15, -1.72, 17.72], [-4.8, -2.62, 18.31], [-2.4, 1.76, 18.31], [-6.24, -3.52, 18.9], [-3.84, 0.86, 18.9], [-2.88, 3.19, 19.29], [-5.28, -1.2, 19.29], [-1.44, 1.13, 19.69], [-6.24, 1.13, 19.69], [-7.19, -4.16, 20.28], [-4.8, 0.23, 20.28], [-8.15, -0.68, 20.87], [-3.35, -0.68, 20.87], [-6.71, -2.74, 21.26], [-4.31, 1.65, 21.26], [-0.96, -0.4, 21.67], [-5.74, -0.42, 21.67], [-2.41, -1.3, 22.26], [-7.19, -1.31, 22.25], [-3.83, -2.23, 22.84], [-1.46, 2.21, 22.83], [-7.67, 0.11, 23.22], [-2.89, 0.14, 23.25], [-6.24, -1.96, 23.64], [-3.86, 2.46, 23.66], [-7.2, 1.51, 24.23], [-2.4, 1.6, 24.24], [-5.76, 0.58, 24.84], [-0.95, 0.71, 24.76], [-4.25, -1.44, 25.17], [-1.93, 3.0, 25.27], [-8.1, 0.82, 25.61], [-3.3, 0.91, 25.66], [-7.28, -4.28, 26.17], [-4.72, -0.02, 26.14], [-1.26, -0.78, 27.02], [-5.22, -0.97, 27.44], [-7.38, -2.96, 27.28], [-6.24, 0.39, 49.1], [-7.88, 0.4, 48.25], [-5.49, -1.01, 48.18], [-7.1, -3.94, 46.92], [-7.09, -1.04, 46.85], [-7.89, 0.45, 45.56], [-5.48, -1.04, 45.53], [-6.3, 0.44, 44.29], [-6.29, -2.5, 44.29], [-7.11, -3.95, 43.01], [-7.11, -1.03, 43.01], [-7.9, 0.43, 41.68], [-5.5, -1.03, 41.68], [-7.11, -3.95, 40.34], [-7.11, -1.03, 40.34], [-6.3, 0.43, 39.07], [-6.3, -2.49, 39.07], [-7.89, 0.43, 37.79], [-5.49, -1.03, 37.79], [-7.1, -3.95, 36.46], [-7.1, -1.03, 36.46], [-7.89, 0.43, 35.12], [-5.49, -1.03, 35.12], [-6.32, 0.44, 33.84], [-6.31, -2.5, 33.84], [-7.13, -3.97, 32.55], [-7.14, -1.02, 32.58], [-7.92, 0.42, 31.21], [-5.53, -1.03, 31.26], [-7.13, -3.92, 29.91], [-7.12, -1.05, 29.97], [-6.38, -2.37, 28.79], [-8.64, -1.07, 49.1], [-3.08, 3.33, 48.25], [-7.89, -2.47, 48.18], [-2.31, -1.02, 46.92], [-2.29, 1.89, 46.85], [-3.1, 3.37, 45.56], [-7.87, -2.5, 45.53], [-8.69, -1.02, 44.29], [-1.49, 0.42, 44.29], [-2.31, -1.03, 43.01], [-2.31, 1.89, 43.01], [-3.1, 3.35, 41.68], [-7.9, -2.49, 41.68], [-2.31, -1.03, 40.34], [-2.31, 1.89, 40.34], [-8.7, -1.03, 39.07], [-1.51, 0.43, 39.07], [-3.1, 3.35, 37.79], [-7.89, -2.49, 37.79], [-2.31, -1.03, 36.46], [-2.31, 1.89, 36.46], [-3.1, 3.36, 35.12], [-7.89, -2.49, 35.12], [-8.72, -1.02, 33.84], [-1.51, 0.42, 33.84], [-2.32, -1.04, 32.55], [-2.34, 1.9, 32.57], [-3.12, 3.34, 31.2], [-7.92, -2.49, 31.25], [-2.35, -1.0, 29.9], [-2.32, 1.85, 29.95], [-1.48, 0.4, 28.78], [-3.85, 1.85, 49.1], [-5.48, 1.87, 48.25], [-3.1, 0.45, 48.18], [-4.7, -2.48, 46.92], [-4.69, 0.42, 46.85], [-5.49, 1.91, 45.56], [-3.08, 0.42, 45.53], [-3.9, 1.9, 44.29], [-3.89, -1.04, 44.29], [-4.71, -2.49, 43.01], [-4.71, 0.43, 43.01], [-5.5, 1.89, 41.68], [-3.1, 0.43, 41.68], [-4.71, -2.49, 40.34], [-4.71, 0.43, 40.34], [-3.9, 1.89, 39.07], [-3.9, -1.03, 39.07], [-5.49, 1.89, 37.79], [-3.1, 0.43, 37.79], [-4.7, -2.49, 36.46], [-4.7, 0.43, 36.46], [-5.49, 1.89, 35.12], [-3.1, 0.43, 35.12], [-3.92, 1.9, 33.84], [-3.91, -1.03, 33.84], [-4.72, -2.5, 32.56], [-4.73, 0.44, 32.58], [-5.52, 1.88, 31.21], [-3.13, 0.44, 31.25], [-4.75, -2.46, 29.91], [-4.72, 0.4, 29.97], [-3.99, -1.05, 28.93]], "largest_force_eV_per_A": 0.041}, "notes_on_the_results": {"warnings": ["AlF₃'s bare levels, and so the dipole, are those of its partly filled plane, and may be far from a real surface's. So may the line-up, where the crystals hardly bond.", "Alone, the slab of LiNbO₂ has states deep in its gap, as a face that isn't fully reconstructed does. Its bare levels, the dipole and the work may therefore be far from a real surface's, and so may the line-up where the crystals hardly bond.", "The joined cell has rearranged, moving an atom of F in AlF₃ by 1.2 Å, and another search could end elsewhere.", "Alone, the slab of AlF₃ has rearranged, moving an atom of F by 1.6 Å. Its bare levels are that slab's, and the work is measured against it."]}, "run_times": ["structure search with the learned potential PET-MAD and D3 (176 atoms): 540 s on 16 vCPUs (AMD EPYC).", "r²SCAN+rVV10 potentials and edges of a bulk crystal in our DFT code, 2 runs (8 atoms): 8 to 9 s each on 16 vCPUs (AMD EPYC).", "HSE06 band edges of a bulk crystal in our DFT code, 2 runs (8 atoms): 5 to 10 s each on 16 vCPUs (AMD EPYC, Intel Xeon).", "r²SCAN+rVV10 relaxation of a slab in our DFT code, 2 runs (80 to 176 atoms): 46 to 384 s each on 16 vCPUs (AMD EPYC).", "r²SCAN+rVV10 single point of a slab in our DFT code, 2 runs (80 to 176 atoms): 26 to 146 s each on 16 vCPUs (AMD EPYC).", "r²SCAN+rVV10 relaxation of a slab in our DFT code (96 atoms): 146 s on 16 vCPUs (AMD EPYC).", "r²SCAN+rVV10 single point of a slab in our DFT code (96 atoms): 204 s on 16 vCPUs (Intel Xeon)."]}